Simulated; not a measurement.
{"series": "Selective deposition: each precursor on a layer of benzaldehyde on bare W(110)", "what_changes": "the precursor", "about": "These values are gathered from the members' own records, and the series may have further members that aren't given here. A pair of members is compared in the methods that have both. The methods disagree on it if two put it in opposite orders, each by more than any stated margin, and it's otherwise too close to tell if one is within that margin. Signs are counted likewise. A percentage is null where the mean size is within the margin. Agreement between methods doesn't show that they're right.", "quantities": [{"quantity": "the whole precursor's adsorption energy on the full layer, in eV", "methods_and_checks": ["Plane-wave PAW DFT on slabs in the DFT code. Learned potentials proposed the structures, r²SCAN+rVV10 converged them, and any other method is a single point on those. Energies have no zero-point terms. Each member has the fastest of its searched reactions, by transition-state theory at 250 °C and 10 Pa, so the sort can change along the series. A product can fall back until its by-product leaves, or until a further step uses it up, which is assumed to take a second. An H atom that splits off an arriving molecule on a metal is assumed not to return. The layer is one packing in a small periodic cell, on an ideal slab, and a missing molecule repeats in every cell. A real layer has a range of gaps, and boundaries and dirt, and can spread aside to make room. A co-reactant can also change it, as by hydrolysing a silane's remaining ligands. So these numbers don't say whether a real film grows. No barrier in a layer has been checked against a measurement. Forty cases on layers were searched again, from another seed and with twice the effort. In r²SCAN+rVV10, 76 bound states moved by 0.06 eV on average (5% of the binding), and three were lower by 0.2 to 0.9 eV. 126 reactions' tops moved by 0.15 eV (13% of their mean distance from the gas's level): 12 were lower by 0.2 to 1.3 eV, and 14 higher by 0.2 to 1.0. So the fastest rate at 250 °C moved over a hundredfold on 17 of 75 faces. Both searches share their potentials and their rules for sites, and can miss the same path. These are calculated steps on ideal slabs, and no forecast of whether or where a film grows, even where the methods agree. A rule that we built on such steps called 22 of 50 published cases of selective deposition rightly (44%), where always saying “no selectivity” gets 25."], "members": [{"member": "Hf(NMe₂)₄ [tetrakis(dimethylamido)hafnium]", "r²SCAN+rVV10": -0.96, "rev-vdW-DF2": -0.68, "optB88-vdW": -0.95}, {"member": "HfCl₄ [hafnium tetrachloride]", "r²SCAN+rVV10": -1.62, "rev-vdW-DF2": -1.23, "optB88-vdW": -1.3}, {"member": "HfCp(NMe₂)₃ [(cyclopentadienyl)tris(dimethylamido)hafnium]", "r²SCAN+rVV10": -1.0, "rev-vdW-DF2": -0.8, "optB88-vdW": -1.02}, {"member": "Mo(CO)₆ [hexacarbonylmolybdenum]", "r²SCAN+rVV10": -0.68, "rev-vdW-DF2": -0.37, "optB88-vdW": -0.5}, {"member": "MoCl₅ [molybdenum pentachloride]", "r²SCAN+rVV10": -2.39, "rev-vdW-DF2": -1.79, "optB88-vdW": -1.92}], "agreement": {"margin": 0.1, "all methods": {"on_each_member's_sign": {"agree": 5, "disagree": 0}, "on_each_pair's_order": {"agree": 9, "disagree": 0, "too_close_to_tell": 1}}, "rev-vdW-DF2 against r²SCAN+rVV10": {"on_each_member's_sign": {"agree": 5, "disagree": 0}, "on_each_pair's_order": {"agree": 9, "disagree": 0, "too_close_to_tell": 1}, "mean_difference": 0.356, "mean_absolute_difference_as_percent_of_the_mean_size": 26.8, "mean_absolute_difference_in_changes_between_members_as_percent_of_their_mean_size": 22.3}, "optB88-vdW against r²SCAN+rVV10": {"on_each_member's_sign": {"agree": 5, "disagree": 0}, "on_each_pair's_order": {"agree": 9, "disagree": 0, "too_close_to_tell": 1}, "mean_difference": 0.192, "mean_absolute_difference_as_percent_of_the_mean_size": 15.0, "mean_absolute_difference_in_changes_between_members_as_percent_of_their_mean_size": 31.6}}}, {"quantity": "the energy of the fastest reaction's top on the full layer, from the reactants, in eV", "methods_and_checks": ["Plane-wave PAW DFT on slabs in the DFT code. Learned potentials proposed the structures, r²SCAN+rVV10 converged them, and any other method is a single point on those. Energies have no zero-point terms. Each member has the fastest of its searched reactions, by transition-state theory at 250 °C and 10 Pa, so the sort can change along the series. A product can fall back until its by-product leaves, or until a further step uses it up, which is assumed to take a second. An H atom that splits off an arriving molecule on a metal is assumed not to return. The layer is one packing in a small periodic cell, on an ideal slab, and a missing molecule repeats in every cell. A real layer has a range of gaps, and boundaries and dirt, and can spread aside to make room. A co-reactant can also change it, as by hydrolysing a silane's remaining ligands. So these numbers don't say whether a real film grows. No barrier in a layer has been checked against a measurement. Forty cases on layers were searched again, from another seed and with twice the effort. In r²SCAN+rVV10, 76 bound states moved by 0.06 eV on average (5% of the binding), and three were lower by 0.2 to 0.9 eV. 126 reactions' tops moved by 0.15 eV (13% of their mean distance from the gas's level): 12 were lower by 0.2 to 1.3 eV, and 14 higher by 0.2 to 1.0. So the fastest rate at 250 °C moved over a hundredfold on 17 of 75 faces. Both searches share their potentials and their rules for sites, and can miss the same path. These are calculated steps on ideal slabs, and no forecast of whether or where a film grows, even where the methods agree. A rule that we built on such steps called 22 of 50 published cases of selective deposition rightly (44%), where always saying “no selectivity” gets 25."], "members": [{"member": "Hf(NMe₂)₄ [tetrakis(dimethylamido)hafnium]", "note": "Hf(NMe₂)₄ → C₈H₂₃HfN₄* + H*, by C–H scission.", "r²SCAN+rVV10": -0.43, "rev-vdW-DF2": -0.14, "optB88-vdW": -0.4}, {"member": "HfCl₄ [hafnium tetrachloride]", "note": "HfCl₄ → its products* (Hf–Cl parted). It's taken to have no barrier, which DFT didn't test."}, {"member": "HfCp(NMe₂)₃ [(cyclopentadienyl)tris(dimethylamido)hafnium]", "note": "HfCp(NMe₂)₃ → C₁₁H₂₂HfN₃* + H*, by C–H scission. Its product has a HfC₁₁H₂₂N₃ with no bond to the face or the layer. Whether that would stay wasn't calculated.", "r²SCAN+rVV10": -0.07, "rev-vdW-DF2": 0.19, "optB88-vdW": 0.08}, {"member": "Mo(CO)₆ [hexacarbonylmolybdenum]", "note": "Mo(CO)₆ → Mo(CO)₅* + CO*. Its top is a constrained structure, and no saddle.", "r²SCAN+rVV10": 0.12, "rev-vdW-DF2": 0.32, "optB88-vdW": 0.15}, {"member": "MoCl₅ [molybdenum pentachloride]", "note": "[C₇H₅O]* + MoCl₅ → Cl* + [C₇H₅O]MoCl₄*, where the inhibitor's group is in square brackets.", "r²SCAN+rVV10": -1.03, "rev-vdW-DF2": -0.8, "optB88-vdW": -0.9}], "agreement": {"margin": 0.1, "all methods": {"on_each_member's_sign": {"agree": 3, "disagree": 0, "too_close_to_tell": 1}, "on_each_pair's_order": {"agree": 5, "disagree": 0, "too_close_to_tell": 1}}, "rev-vdW-DF2 against r²SCAN+rVV10": {"on_each_member's_sign": {"agree": 3, "disagree": 0, "too_close_to_tell": 1}, "on_each_pair's_order": {"agree": 6, "disagree": 0}, "mean_difference": 0.245, "mean_absolute_difference_as_percent_of_the_mean_size": 59.4, "mean_absolute_difference_in_changes_between_members_as_percent_of_their_mean_size": 7.9}, "optB88-vdW against r²SCAN+rVV10": {"on_each_member's_sign": {"agree": 3, "disagree": 0, "too_close_to_tell": 1}, "on_each_pair's_order": {"agree": 5, "disagree": 0, "too_close_to_tell": 1}, "mean_difference": 0.085, "mean_absolute_difference_as_percent_of_the_mean_size": 20.6, "mean_absolute_difference_in_changes_between_members_as_percent_of_their_mean_size": 12.1}}}, {"quantity": "the whole precursor's adsorption energy on the layer with one molecule missing, in eV", "methods_and_checks": ["Plane-wave PAW DFT on slabs in the DFT code. Learned potentials proposed the structures, r²SCAN+rVV10 converged them, and any other method is a single point on those. Energies have no zero-point terms. Each member has the fastest of its searched reactions, by transition-state theory at 250 °C and 10 Pa, so the sort can change along the series. A product can fall back until its by-product leaves, or until a further step uses it up, which is assumed to take a second. An H atom that splits off an arriving molecule on a metal is assumed not to return. The layer is one packing in a small periodic cell, on an ideal slab, and a missing molecule repeats in every cell. A real layer has a range of gaps, and boundaries and dirt, and can spread aside to make room. A co-reactant can also change it, as by hydrolysing a silane's remaining ligands. So these numbers don't say whether a real film grows. No barrier in a layer has been checked against a measurement. Forty cases on layers were searched again, from another seed and with twice the effort. In r²SCAN+rVV10, 76 bound states moved by 0.06 eV on average (5% of the binding), and three were lower by 0.2 to 0.9 eV. 126 reactions' tops moved by 0.15 eV (13% of their mean distance from the gas's level): 12 were lower by 0.2 to 1.3 eV, and 14 higher by 0.2 to 1.0. So the fastest rate at 250 °C moved over a hundredfold on 17 of 75 faces. Both searches share their potentials and their rules for sites, and can miss the same path. These are calculated steps on ideal slabs, and no forecast of whether or where a film grows, even where the methods agree. A rule that we built on such steps called 22 of 50 published cases of selective deposition rightly (44%), where always saying “no selectivity” gets 25."], "members": [{"member": "Hf(NMe₂)₄ [tetrakis(dimethylamido)hafnium]", "r²SCAN+rVV10": -2.49, "rev-vdW-DF2": -1.92, "optB88-vdW": -1.93}, {"member": "HfCl₄ [hafnium tetrachloride]", "r²SCAN+rVV10": -2.98, "rev-vdW-DF2": -2.63, "optB88-vdW": -2.64}, {"member": "HfCp(NMe₂)₃ [(cyclopentadienyl)tris(dimethylamido)hafnium]", "r²SCAN+rVV10": -2.37, "rev-vdW-DF2": -2.02, "optB88-vdW": -1.97}, {"member": "Mo(CO)₆ [hexacarbonylmolybdenum]", "r²SCAN+rVV10": -5.4, "rev-vdW-DF2": -4.74, "optB88-vdW": -4.43}, {"member": "MoCl₅ [molybdenum pentachloride]", "r²SCAN+rVV10": -6.75, "rev-vdW-DF2": -6.18, "optB88-vdW": -6.08}], "agreement": {"margin": 0.1, "all methods": {"on_each_member's_sign": {"agree": 5, "disagree": 0}, "on_each_pair's_order": {"agree": 9, "disagree": 0, "too_close_to_tell": 1}}, "rev-vdW-DF2 against r²SCAN+rVV10": {"on_each_member's_sign": {"agree": 5, "disagree": 0}, "on_each_pair's_order": {"agree": 9, "disagree": 0, "too_close_to_tell": 1}, "mean_difference": 0.5, "mean_absolute_difference_as_percent_of_the_mean_size": 12.5, "mean_absolute_difference_in_changes_between_members_as_percent_of_their_mean_size": 7.2}, "optB88-vdW against r²SCAN+rVV10": {"on_each_member's_sign": {"agree": 5, "disagree": 0}, "on_each_pair's_order": {"agree": 9, "disagree": 0, "too_close_to_tell": 1}, "mean_difference": 0.588, "mean_absolute_difference_as_percent_of_the_mean_size": 14.7, "mean_absolute_difference_in_changes_between_members_as_percent_of_their_mean_size": 13.1}}}, {"quantity": "the energy of the fastest reaction's top on the layer with one molecule missing, from the reactants, in eV", "methods_and_checks": ["Plane-wave PAW DFT on slabs in the DFT code. Learned potentials proposed the structures, r²SCAN+rVV10 converged them, and any other method is a single point on those. Energies have no zero-point terms. Each member has the fastest of its searched reactions, by transition-state theory at 250 °C and 10 Pa, so the sort can change along the series. A product can fall back until its by-product leaves, or until a further step uses it up, which is assumed to take a second. An H atom that splits off an arriving molecule on a metal is assumed not to return. The layer is one packing in a small periodic cell, on an ideal slab, and a missing molecule repeats in every cell. A real layer has a range of gaps, and boundaries and dirt, and can spread aside to make room. A co-reactant can also change it, as by hydrolysing a silane's remaining ligands. So these numbers don't say whether a real film grows. No barrier in a layer has been checked against a measurement. Forty cases on layers were searched again, from another seed and with twice the effort. In r²SCAN+rVV10, 76 bound states moved by 0.06 eV on average (5% of the binding), and three were lower by 0.2 to 0.9 eV. 126 reactions' tops moved by 0.15 eV (13% of their mean distance from the gas's level): 12 were lower by 0.2 to 1.3 eV, and 14 higher by 0.2 to 1.0. So the fastest rate at 250 °C moved over a hundredfold on 17 of 75 faces. Both searches share their potentials and their rules for sites, and can miss the same path. These are calculated steps on ideal slabs, and no forecast of whether or where a film grows, even where the methods agree. A rule that we built on such steps called 22 of 50 published cases of selective deposition rightly (44%), where always saying “no selectivity” gets 25."], "members": [{"member": "Hf(NMe₂)₄ [tetrakis(dimethylamido)hafnium]", "note": "Hf(NMe₂)₄ → C₈H₂₃HfN₄* + H*, by C–H scission.", "r²SCAN+rVV10": -1.76, "rev-vdW-DF2": -1.22, "optB88-vdW": -1.13}, {"member": "HfCl₄ [hafnium tetrachloride]", "note": "HfCl₄ → its products* (Hf–Cl parted). It's taken to have no barrier, which DFT didn't test."}, {"member": "HfCp(NMe₂)₃ [(cyclopentadienyl)tris(dimethylamido)hafnium]", "note": "HfCp(NMe₂)₃ → C₁₁H₂₂HfN₃* + H*, by C–H scission.", "r²SCAN+rVV10": -1.8, "rev-vdW-DF2": -1.55, "optB88-vdW": -1.53}, {"member": "Mo(CO)₆ [hexacarbonylmolybdenum]", "note": "Mo(CO)₆ → its products* (Mo–C parted). It's taken to have no barrier, which DFT didn't test."}, {"member": "MoCl₅ [molybdenum pentachloride]", "note": "MoCl₅ → MoCl₄* + Cl*.", "r²SCAN+rVV10": -6.4, "rev-vdW-DF2": -5.83, "optB88-vdW": -5.73}], "agreement": {"margin": 0.1, "all methods": {"on_each_member's_sign": {"agree": 3, "disagree": 0}, "on_each_pair's_order": {"agree": 2, "disagree": 0, "too_close_to_tell": 1}}, "rev-vdW-DF2 against r²SCAN+rVV10": {"on_each_member's_sign": {"agree": 3, "disagree": 0}, "on_each_pair's_order": {"agree": 2, "disagree": 0, "too_close_to_tell": 1}, "mean_difference": 0.453, "mean_absolute_difference_as_percent_of_the_mean_size": 13.7, "mean_absolute_difference_in_changes_between_members_as_percent_of_their_mean_size": 6.9}, "optB88-vdW against r²SCAN+rVV10": {"on_each_member's_sign": {"agree": 3, "disagree": 0}, "on_each_pair's_order": {"agree": 2, "disagree": 0, "too_close_to_tell": 1}, "mean_difference": 0.523, "mean_absolute_difference_as_percent_of_the_mean_size": 15.8, "mean_absolute_difference_in_changes_between_members_as_percent_of_their_mean_size": 8.6}}}]}